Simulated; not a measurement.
{"property": "nucleation of a metal on a surface: a small cluster, flat against heaped", "metal": "Mg", "atoms": 3, "substrate": "hydroxylated α-Al₂O₃(0001), with 15.3 bridging OH per nm²", "series": ["Mg clusters on hydroxylated α-Al₂O₃(0001), with 15.3 bridging OH per nm², by the number of atoms", "Clusters of 3 atoms on hydroxylated α-Al₂O₃(0001), with 15.3 bridging OH per nm², by the metal", "Clusters of 3 Mg atoms, by the substrate"], "slab": "The slab was cut from the bulk crystal, with 4 Al–O₃–Al layers, of which the lowest is held. Each outer Al was replaced by three H. Its back is bare and relaxed. Its cell has 154 atoms.", "method": "Plane-wave PAW DFT, with a dipole correction, a 2×2 k-mesh and 0.03 eV of Gaussian smearing, from which the energies are extrapolated to none. r²SCAN+rVV10 (cutoff 570 eV) chose the structures. PBEsol (510 eV) and rev-vdW-DF2 (510 eV) relaxed those again wherever they give a value, with no wider search. All are on r²SCAN+rVV10's lattice. In the DFT code each final energy had a search for lower electronic states with collinear spins, which doesn't try every magnetic order. There is no spin–orbit, zero-point or thermal term, and no vibrations were calculated. The free atom is in each method's lowest state, which needn't be the real atom's.", "search": "The learned potentials PET-MAD-S v1.6.0 and PET-OMat-S v1.0.0 (with D3) and a third one relaxed 442 random, grown and altered starts, and any that split or came within 4.3 Å of its periodic image was dropped. r²SCAN+rVV10 at 450 eV on a 1×1 k-mesh shifted off Γ began to relax 12 of their low structures, and went on with 7, of which 3 had the full settings. A potential also chose some of the relaxations' steps, but every structure here ends on DFT's own forces (at most 0.06 eV/Å, or 0.08 in the other relaxed methods).", "definitions": "A cluster is heaped if an atom sits on top of others, or stands over 1.2 Å above one and clearly further from the slab, so an upright one counts. Any other is called flat, and can be tilted, puckered or even three-dimensional. Either may be a saddle. One under which a bond of the slab has parted counts apart, as reacted. Reactions, alloying and defects weren't searched for. But for their difference, the energies are of the lower of flat and heaped, and a positive binding is a gain.", "known_errors": "This method missed our own marks against measurements. In r²SCAN+rVV10, dimers' binding on metals had a median error of 47% (0.09 eV; always guessing the measured median gives 34%), too strong in 6 of 14, with the right sign in 10 of 11 changes over 0.1 eV. Lone atoms' binding, nearly all on metals, had a median error of 26% (0.53 eV; always guessing the measured median gives 15%), too strong in 21 of 26, with the right sign in 48 of 62 changes over 0.1 eV. Whether the flat cluster of six is the lower gave the observed wetting in 50 of 59 pairs, and wrongly said 'wets' in 9 and 'does not wet' in 0, while guessing that metals alone are wetted gets 50. No nitride, silica or passivated face was among these. A search of twice the effort from another seed, on 25 random pairs of this sort, ended over 0.1 eV lower for 8 of 129 structures and as much higher for 1 (by at most 1.2 eV, or 11% of that one's binding against free atoms). It found 6 forms that the first hadn't, and missed 3. With a denser mesh (and a metal one layer thicker) or a wider sheet, the binding per atom of 12 clusters of four against free atoms moved by at most 0.09 eV (2%). Heaped less flat moved by at most 0.11 eV (10% of its mean size), but for one case whose new search missed the lowest heap, by 2.0 eV.", "doubts": ["Some of these results are doubtful; see the notes after them."], "note": "Its flat form's atoms differ in height by 1.2 Å, so that form isn't a level layer.", "energies_eV": {"heaped less flat, for the whole cluster (positive if flat is lower)": {"r²SCAN+rVV10": -0.64, "PBEsol": -0.64, "rev-vdW-DF2": -0.48}, "binding per atom, against lone adatoms": {"r²SCAN+rVV10": 0.27, "PBEsol": 0.31, "rev-vdW-DF2": 0.17}, "binding of the last atom, against a lone adatom": {"r²SCAN+rVV10": 0.87, "PBEsol": 0.87, "rev-vdW-DF2": 0.6}, "energy per atom over the bulk metal": {"r²SCAN+rVV10": 1.02, "PBEsol": 0.99, "rev-vdW-DF2": 0.79}, "binding per atom, against free atoms": {"r²SCAN+rVV10": 0.8, "PBEsol": 0.73, "rev-vdW-DF2": 0.58}}, "agreement_on_the_sign": {"heaped less flat, for the whole cluster (positive if flat is lower)": "all 3 methods agree", "binding per atom, against lone adatoms": "all 3 methods agree"}, "structures_in_r²SCAN+rVV10": {"surface_cell_ang": [[12.58, 0.0], [-6.29, 10.89]], "flat": {"shape": "planar", "raised_atoms": 0, "distances_between_neighbours_ang": [3.19, 3.24, 3.7], "each_atom's_nearest_in_the_slab_ang": ["H 2.67", "O 2.21, H 2.48", "O 2.16, H 2.43"], "heights_over_the_clean_slab's_highest_atom_but_H_ang": [3.32, 2.19, 2.16], "largest_move_of_a_slab_atom_but_H_ang": 0.09, "bader_charge_e": 0.54, "atoms'_Hirshfeld_moments_muB": [0.0, 0.0, 0.0], "moment_of_the_cell_muB": 0.0, "highest_filled_and_lowest_empty_level_on_the_mesh_from_the_vacuum_eV": [-3.91, -2.62], "binding_within_the_cluster_lifted_off_and_frozen_eV": 0.55, "binding_of_that_frozen_cluster_to_the_slab_eV": 1.2, "distance_to_its_periodic_image_ang": 9.2, "atoms_from_its_middle_ang": ["Mg 0.51 1.49 0.77", "Mg -1.99 -0.12 -0.37", "Mg 1.49 -1.37 -0.40"], "nearest_slab_atoms_ang": ["O 1.99 -1.44 -2.50", "O -2.46 0.11 -2.52", "H -0.53 -1.80 -1.70", "H -1.75 0.77 -2.68", "H 0.45 0.48 -1.71", "H 2.75 -0.82 -2.57", "H -3.89 1.93 -1.69", "O -0.58 -1.91 -2.67", "H -2.89 -2.82 -1.73", "O 0.30 0.58 -2.66", "H -4.98 -0.05 -1.69", "H 1.61 -4.39 -1.73", "H -1.31 2.92 -1.70", "Al -2.13 -1.44 -3.50"]}, "heaped": {"shape": "planar", "raised_atoms": 1, "distances_between_neighbours_ang": [3.01, 3.13, 3.38], "each_atom's_nearest_in_the_slab_ang": ["O 2.41, H 2.77", "O 2.09, O 2.22, O 2.25", "H 2.66, H 2.94"], "heights_over_the_clean_slab's_highest_atom_but_H_ang": [2.35, 1.59, 3.15], "largest_move_of_a_slab_atom_but_H_ang": 0.16, "bader_charge_e": 0.57, "atoms'_Hirshfeld_moments_muB": [0.0, 0.0, 0.0], "moment_of_the_cell_muB": 0.0, "highest_filled_and_lowest_empty_level_on_the_mesh_from_the_vacuum_eV": [-3.5, -2.48], "binding_within_the_cluster_lifted_off_and_frozen_eV": 0.57, "binding_of_that_frozen_cluster_to_the_slab_eV": 1.81, "distance_to_its_periodic_image_ang": 9.7, "atoms_from_its_middle_ang": ["Mg 0.91 1.62 -0.01", "Mg 0.61 -1.65 -0.77", "Mg -1.52 0.03 0.78"], "nearest_slab_atoms_ang": ["O 0.31 -0.43 -2.45", "O 1.95 -2.41 -2.38", "O -0.51 -2.81 -2.35", "O 1.06 2.20 -2.34", "H -0.61 -0.09 -2.46", "H -0.14 -3.70 -2.29", "H -2.56 -0.91 -1.48", "H 2.74 -1.84 -2.37", "H -1.42 1.92 -1.47", "H 1.81 2.83 -2.35", "Al 0.59 -1.91 -3.70", "H 3.09 0.28 -1.50", "H -0.37 3.98 -1.48", "H -3.85 0.91 -1.46"]}}, "lone_adatom": {"binding_against_the_free_atom_eV": {"r²SCAN+rVV10": 0.52, "PBEsol": 0.42, "rev-vdW-DF2": 0.41}, "in_r²SCAN+rVV10": {"each_atom's_nearest_in_the_slab_ang": ["O 2.13"], "heights_over_the_clean_slab's_highest_atom_but_H_ang": [2.14], "largest_move_of_a_slab_atom_but_H_ang": 0.06, "bader_charge_e": 0.2, "atoms'_Hirshfeld_moments_muB": [0.0], "moment_of_the_cell_muB": 0.0, "highest_filled_and_lowest_empty_level_on_the_mesh_from_the_vacuum_eV": [-3.97, -1.78]}}, "free_atom's_unpaired_electrons": {"r²SCAN+rVV10": 0.0, "PBEsol": 0.0, "rev-vdW-DF2": 0.0, "HSE06+D3(BJ)": 0.0}, "bulk_metal_cohesive_energy_eV": {"r²SCAN+rVV10": 1.82, "PBEsol": 1.72, "rev-vdW-DF2": 1.37}, "clean_slab_in_r²SCAN+rVV10": {"band_edges_from_the_vacuum_on_a_3x3_mesh_through_Gamma_eV": [-5.57, -0.57]}, "other_runs": "Those of the lone adatom, the clean slab and the other references are in this pair's record of two atoms, and each smaller cluster's in its own.", "notes_on_the_results": {"doubts": ["Under the heaped cluster, a slab atom over 4.5 Å away moved by 1.0 Å, so its energy may include a change of the surface itself.", "The program questioned the state or energy of the lone adatom in HSE06+D3(BJ) (dispersion_reference_change)."]}, "run_times": ["relaxations with a learned potential, and not DFT, 4 runs (157 atoms): 1 to 25 s each on one shared H100.", "search for a cluster's structures on the learned potential PET-MAD-S v1.6.0 (157 atoms): 953 s on 8 vCPUs (Intel Xeon).", "search for a cluster's structures on the learned potential PET-OMat-S v1.0.0 (157 atoms): 2,226 s on 8 vCPUs (AMD EPYC).", "r²SCAN+rVV10 points of a first look at a cluster, in the DFT code, 5 runs (157 atoms): 11 to 15 s each on one H100.", "r²SCAN+rVV10 points of a first look at a cluster (first steps chosen on PET-MAD-S v1.6.0, corrected to them), in the DFT code, 4 runs (157 atoms): 23 to 32 s each on one H100.", "r²SCAN+rVV10 points of a first look at a cluster (first steps chosen on PET-OMat-S v1.0.0, corrected to them), in the DFT code, 3 runs (157 atoms): 22 to 24 s each on one H100.", "r²SCAN+rVV10 points that relax a cluster, in the DFT code, 5 runs (157 atoms): 8 to 12 s each on one H100.", "r²SCAN+rVV10 points that relax a cluster (first steps chosen on PET-OMat-S v1.0.0, corrected to them), in the DFT code (157 atoms): 53 s on one H100.", "r²SCAN+rVV10 points that relax a cluster (first steps chosen on PET-MAD-S v1.6.0, corrected to them), in the DFT code (157 atoms): 34 s on one H100.", "r²SCAN+rVV10 points that relax a cluster, with the search for lower states, in the DFT code, 2 runs (157 atoms): 30 to 40 s each on one H100.", "r²SCAN+rVV10 points that relax a cluster, with the search for lower states (first steps chosen on PET-OMat-S v1.0.0, corrected to them), in the DFT code (157 atoms): 42 s on one H100.", "PBEsol points that relax a cluster, with the search for lower states, in the DFT code (157 atoms): 22 s on one H100.", "rev-vdW-DF2 points that relax a cluster, with the search for lower states, in the DFT code (157 atoms): 21 s on one H100.", "r²SCAN+rVV10 single points of a cluster lifted off its slab, with the search for lower states, in the DFT code, 2 runs (3 atoms): 10 to 13 s each on one H100.", "PBEsol points that relax a cluster, with the search for lower states (first steps chosen on PET-OMat-S v1.0.0, corrected to them), in the DFT code (157 atoms): 31 s on one H100.", "rev-vdW-DF2 points that relax a cluster, with the search for lower states (first steps chosen on PET-OMat-S v1.0.0, corrected to them), in the DFT code (157 atoms): 41 s on one H100."]}